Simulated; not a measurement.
{"formula": "BaRh2(P2O7)2", "space_group": "P-1", "property": "elastic stiffness", "method": {"name": "r²SCAN, from the stresses under strains of about 1% with the atoms relaxed, at 0 K", "program": "dft", "known_error": "In our tests of r²SCAN on semiconductors and insulators without moments, the bulk modulus was typically 6% from the measured one (167 crystals), and the shear modulus 4%, mostly too high (57)."}, "notes": ["The constants are the independent ones, in Voigt's notation, with x along a and y in the plane of a and b.", "The first three moduli are a polycrystal's, as Hill's means of Reuss's and Voigt's bounds, and they give the sound speeds and the Debye temperature. The hydrostatic bulk modulus is a single crystal's, in the limit of zero pressure. The minimum conductivity is Cahill's estimate of what vibrations alone would carry in the same solid fully disordered, at high temperature, and isn't the crystal's.", "An elastically stable crystal can still have unstable vibrations.", "The remaining notes are on the crystal's structure and ground state.", "In our tests on compounds of Rh, Ir, Pd, Pt or Au with oxygen or a halogen, the gap in r²SCAN was typically 30 to 50% narrower than HSE06's, which may itself be too wide."], "structure": {"cell": {"a": 6.181, "b": 6.226, "c": 7.775, "alpha": 97.14, "beta": 101.07, "gamma": 105.72}, "sites": [["Ba", "1a", 0, 0, 0], ["Rh", "2i", 0.3714, 0.6926, 0.2244], ["P", "2i", 0.18, 0.4563, 0.8012], ["P", "2i", 0.4788, 0.2486, 0.3346], ["O", "2i", 0.0658, 0.6966, 0.28], ["O", "2i", 0.2029, 0.6387, 0.9602], ["O", "2i", 0.264, 0.5918, 0.6518], ["O", "2i", 0.3076, 0.3603, 0.2383], ["O", "2i", 0.3262, 0.2988, 0.8442], ["O", "2i", 0.4329, 0.026, 0.2063], ["O", "2i", 0.454, 0.224, 0.5195]], "relaxed_in": "r²SCAN", "starting_structure": "a guess, made by putting other elements into another crystal's structure, and relaxing or resizing it with learned potentials"}, "values": {"bulk_modulus_GPa": 65.1, "shear_modulus_GPa": 52.5, "young_modulus_GPa": 124, "poisson_ratio": 0.18, "elastically_stable": true, "elastic_constants_GPa": {"C11": 202, "C12": 34.1, "C13": 1.5, "C22": 202, "C23": 3.6, "C33": 131, "C44": 38.0, "C55": 33.9, "C66": 50.8, "C14": -0.7, "C15": 2.1, "C16": 9.5, "C24": -3.9, "C25": 1.0, "C26": -27.6, "C34": 3.3, "C35": 8.7, "C36": -1.9, "C45": 2.8, "C46": -1.8, "C56": -2.2}, "density_g_per_cm3": 4.13, "hydrostatic_bulk_modulus_GPa": 62.0, "bulk_modulus_bounds_GPa": [62.0, 68.1], "shear_modulus_bounds_GPa": [47.5, 57.6], "universal_anisotropy_index": 1.2, "bulk_over_shear_modulus": 1.24, "young_moduli_along_x_y_z_GPa": [192, 178, 128], "linear_compressibilities_along_x_y_z_per_TPa": [4.08, 4.39, 7.66], "longitudinal_sound_speed_km_per_s": 5.72, "transverse_sound_speed_km_per_s": 3.57, "mean_sound_speed_km_per_s": 3.93, "debye_temperature_K": 495, "minimum_lattice_thermal_conductivity_W_per_m_K": 1.3}, "ground_state": {"method": "r²SCAN", "program": "dft", "energy_above_hull_meV_per_atom": 0, "magnetic_order": "none"}, "run_times": {"this_property": ["r²SCAN relaxation in a fixed cell for the elastic constants, 13 runs (21 atoms, 72 k-points): from 14 s (2 steps) to 41 s (6 steps) on 16 vCPUs (AMD EPYC), summing to 6.2 min."]}}